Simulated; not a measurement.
{"property": "how strain changes a point defect's energies", "host": "rock-salt MgO", "formula": "MgO", "defect": "B on a site of Mg paired with Ga on a site of Mg", "symbol": "B_Mg–Ga_Mg", "method": "Plane-wave PAW DFT, in a supercell of 160 sites with one k-point away from Γ, Gaussian smearing of 0.01 eV and no symmetry, at 0 K and without vibrations, dispersion or spin–orbit coupling. Each charge starts from its own lowest site, structure and spin, which a search of many sites, rebonded shapes and random moves had found in r²SCAN and HSE06, without strain and with an older build. HSE06 relaxed the atoms to 0.005 eV/Å without strain, and to 0.01 at each strain of the series. DD-r²SCAN and r²SCAN each moved the atoms again, without strain. Each method has its own lattice and elastic constants, and its cutoff's middle is 510 eV in HSE06, 570 eV in DD-r²SCAN and 570 eV in r²SCAN. DD-r²SCAN is a dielectric-dependent global hybrid on r²SCAN, whose 33.3% of exact exchange is the inverse of r²SCAN's optical permittivity. G₀W₀ gives only the slope of the host's gap, on r²SCAN's orbitals and lattice and among 6×6×6 k-points. Each relaxed cell was searched for lower electronic states. A strained one starts from the unstrained structure and magnetic order, so another form may come lower under strain. Dipoles come from the stress less the perfect supercell's, averaged over the defect's own symmetry. Charged formation energies have Kumagai and Oba's correction, with r²SCAN's static permittivity and its slope in the strain. Their dipoles take the band edge's own slope, in place of the program's estimated offset.", "known_error": "Against measurements, and as a share of their mean size, HSE06 missed the volumes of 12 dopants in Si, Ge, GaAs and diamond by 20% on average, the pressure shifts of 16 levels in Si, Ge, GaAs and InP by 19%, and the traceless dipoles of 6 defects in Si and diamond by 26%, with every clear sign right. Most of those levels' shifts are largely the band's own. No other host was checked, and so no oxide or nitride.", "definitions": "Strain and stress are positive in tension. The conventional cell's a lies along x and its b in the plane of x and y, and tensors are listed as xx, yy, zz, yz, xz and xy. The elastic dipole is minus the formation energy's slope in the strain, with the atoms' chemical potentials fixed. The relaxation volume is that energy's slope in the pressure, where 1 Å³ is 6.24 meV/GPa. It's the crystal's change of volume at a fixed number of sites. An atom's listed neighbours are only its nearest, and may leave out bonds that are over about a tenth longer. A charged defect's values depend on where its electrons go, and have the Fermi level tied to the valence band's top unless they name the conduction band. Where a strain splits either edge, dipoles and slopes take its mean, while the series takes the highest valence state and the lowest conduction one. Under biaxial strain the crystal is a film on the named plane with a free face, and under uniaxial stress a bar along the named direction with free sides, both by linear elasticity. Slopes are for the printed orientation under each equivalent plane or direction. The series takes at each sign the one that lowers the energy most, as if the defect could turn. Each charge is oriented and turned by itself, so the difference of two charges' printed slopes needn't be a level's.", "notes": ["By the search it can also take the charge -3 and -2, at which it wasn't strained."], "host_crystal": {"space_group": "Fm-3m", "a_b_c_Å": {"HSE06": [4.202, 4.202, 4.202], "DD-r²SCAN": [4.166, 4.166, 4.166], "r²SCAN": [4.204, 4.204, 4.204]}, "volume_per_atom_Å3": {"HSE06": 9.27, "DD-r²SCAN": 9.04, "r²SCAN": 9.29}, "bulk_modulus_GPa": {"HSE06": 167, "DD-r²SCAN": 181, "r²SCAN": 167}, "elastic_constants_in_HSE06_GPa": {"C11": 306, "C12": 97, "C44": 155}, "band_gap_eV": {"HSE06": 6.55, "DD-r²SCAN": 8.94, "r²SCAN": 5.69}, "gap_under_pressure_meV_per_GPa": {"HSE06": 64.5, "DD-r²SCAN": 64.7, "r²SCAN": 61.2, "G₀W₀": 73.0}, "dipole_to_add_per_unit_charge_for_the_conduction_band_in_HSE06_eV": [10.8, 10.8, 10.8, 0.0, 0.0, 0.0]}, "states": [{"charge": 2, "net_spin_μB": 0, "structure_in_HSE06": {"point_group_within_0.1_Å": "m", "in_words": "One Ga has 6 O at 1.97 to 2.10 Å, and lies on a site of Mg, which in the perfect crystal has 6 neighbours at a mean 2.10 Å. One B has 3 O at 1.40 Å, and lies 0.92 Å from a site of Mg, which in the perfect crystal has 6 neighbours at a mean 2.10 Å. The host's other largest moves are O by 0.35 Å, O by 0.35 Å and O by 0.34 Å.", "nearest_atoms_Å": ["B 1.29 0.27 1.29", "Ga -1.29 -0.27 -1.29", "O 0.83 -0.18 2.53", "O 0.83 1.52 0.83", "O 2.53 -0.18 0.83", "O -1.46 -0.26 0.68", "O 0.68 -0.26 -1.46", "O -1.34 -2.29 -1.34", "O -1.31 1.77 -1.31", "O -3.38 -0.26 -1.35", "O -1.35 -0.26 -3.38"]}, "Bader_charges_and_volumes_in_HSE06": "Ga +1.98 e and 7.1 Å³; B +2.40 e and 1.6 Å³; the perfect host's Mg +1.74 e and 4.5 Å³; the perfect host's O -1.74 e and 14.1 Å³", "elastic_dipole_eV": {"HSE06": [2.6, 3.7, 2.6, 2.0, 2.8, 2.0], "DD-r²SCAN": [2.0, 3.1, 2.0, 2.1, 2.9, 2.1], "r²SCAN": [2.7, 3.8, 2.7, 2.0, 2.8, 2.0]}, "relaxation_volume_Å3": {"HSE06": 2.9, "DD-r²SCAN": 2.1, "r²SCAN": 2.9}, "relaxation_volume_with_the_Fermi_level_at_the_conduction_band_Å3": {"HSE06": 23.5, "DD-r²SCAN": 22.9, "r²SCAN": 22.5}, "slopes_of_the_formation_energy": {"meV_per_%_of_biaxial_strain": {"(0 0 1), (1 0 0)": {"HSE06": -47, "DD-r²SCAN": -40, "r²SCAN": -48}, "(0 1 0)": {"HSE06": -28, "DD-r²SCAN": -21, "r²SCAN": -30}}, "meV_per_%_of_strain_under_uniaxial_stress": {"[1 1 0], [0 1 1], [1 0 1]": {"HSE06": -43, "DD-r²SCAN": -41, "r²SCAN": -44}, "[1 -1 0], [0 1 -1]": {"HSE06": -1, "DD-r²SCAN": 4, "r²SCAN": -2}, "[1 0 -1]": {"HSE06": 16, "DD-r²SCAN": 21, "r²SCAN": 15}}}}, {"charge": 0, "net_spin_μB": 0, "structure_in_HSE06": {"point_group_within_0.1_Å": "m", "in_words": "One B lies between the sites, with 2 O at 1.37 Å and 1 Ga at 1.92 Å. One Ga has 2 O at 1.86 Å, 1 B at 1.92 Å, 1 O at 2.12 Å and 1 Mg at 2.68 Å, and lies 0.48 Å from a site of Mg, which in the perfect crystal has 6 neighbours at a mean 2.10 Å. A site of Mg, which in the perfect crystal has 6 neighbours at a mean 2.10 Å, is empty, with 2 O at 1.71 Å and 4 O at 2.28 to 2.29 Å from its middle. The host's other largest moves are O by 0.43 Å and O by 0.42 Å.", "nearest_atoms_Å": ["B -0.09 0.06 -0.09", "Ga 1.26 -0.10 1.26", "O 0.54 0.07 -1.31", "O -1.31 0.07 0.54", "O 3.09 0.02 0.99", "O 0.99 0.02 3.09", "O 1.01 -2.19 1.01", "O -1.20 0.04 -3.45", "O -1.14 -2.24 -1.14", "O -3.45 0.04 -1.21", "O -1.15 2.34 -1.16", "Mg 3.15 0.04 3.15"]}, "Bader_charges_and_volumes_in_HSE06": "B +1.58 e and 3.8 Å³; Ga +1.30 e and 9.5 Å³", "elastic_dipole_eV": {"HSE06": [12.1, 19.8, 12.1, -1.5, 8.6, -1.5], "DD-r²SCAN": [12.6, 20.8, 12.6, -2.0, 8.9, -2.0], "r²SCAN": [11.8, 19.4, 11.8, -1.3, 8.6, -1.3]}, "relaxation_volume_Å3": {"HSE06": 14.1, "DD-r²SCAN": 13.6, "r²SCAN": 13.8}, "slopes_of_the_formation_energy": {"meV_per_%_of_biaxial_strain": {"(0 0 1), (1 0 0)": {"HSE06": -241, "DD-r²SCAN": -258, "r²SCAN": -240}, "(0 1 0)": {"HSE06": -117, "DD-r²SCAN": -128, "r²SCAN": -116}}, "meV_per_%_of_strain_under_uniaxial_stress": {"[1 1 0], [0 1 1]": {"HSE06": -100, "DD-r²SCAN": -100, "r²SCAN": -100}, "[1 -1 0], [0 1 -1]": {"HSE06": -131, "DD-r²SCAN": -143, "r²SCAN": -127}, "[1 0 -1]": {"HSE06": 34, "DD-r²SCAN": 35, "r²SCAN": 35}, "[1 0 1]": {"HSE06": -145, "DD-r²SCAN": -155, "r²SCAN": -145}}}}], "levels": [{"transition": "(+2/0)", "above_the_valence_band_eV": {"HSE06": 5.1, "DD-r²SCAN": 6.45, "r²SCAN": 4.25}, "growth_of_its_distance_from_the_valence_band_meV_per_GPa": {"HSE06": 35, "DD-r²SCAN": 36, "r²SCAN": 34}, "growth_of_its_distance_from_the_conduction_band_meV_per_GPa": {"HSE06": 29, "DD-r²SCAN": 29, "r²SCAN": 27}}], "agreement_of_the_methods": "Each of the defect's volumes and slopes has 3 methods. Of the 15 that aren't close to zero, they agree on every sign, and their range is a median 7% of the largest size. They agree on the order of the charges' volumes.", "series_in_HSE06": {"hydrostatic_pressure": {"volume_change_%": [-1.5, 0.0, 1.5], "pressure_GPa": [2.59, 0.0, -2.42], "band_gap_eV": [6.718, 6.554, 6.395], "charge_+2": {"change_in_formation_energy_meV": [41, 0, -45], "the_same_at_the_conduction_band_meV": [368, 0, -364], "mean_distance_from_Ga_to_its_6_nearest_O_Å": [2.025, 2.033, 2.041], "mean_distance_from_B_to_its_3_nearest_O_Å": [1.399, 1.399, 1.399]}, "charge_0": {"change_in_formation_energy_meV": [220, 0, -221], "mean_distance_from_B_to_its_2_nearest_O_Å": [1.374, 1.374, 1.374], "mean_distance_from_Ga_to_its_2_nearest_O_Å": [1.854, 1.86, 1.865]}, "(+2/0)_above_the_valence_band_eV": [5.191, 5.102, 5.014]}, "biaxial_strain_on_(0 0 1)_unless_another_is_named": {"strain_%": [-2.0, -1.0, 0.0, 1.0, 2.0], "stress_GPa": [-7.76, -3.63, 0.0, 3.2, 6.02], "volume_change_per_unit_strain": 1.36, "band_gap_eV": [6.792, 6.671, 6.554, 6.392, 6.232], "rise_of_the_valence_top_beyond_its_mean_slope_meV": [51, 29, 0, 15, 28], "charge_+2": {"plane": ["(0 1 0)", "(0 1 0)", null, "(0 0 1)", "(0 0 1)"], "change_in_formation_energy_meV": [112, 73, 0, -27, -76], "the_same_at_the_conduction_band_meV": [587, 306, 0, -352, -721], "mean_distance_from_Ga_to_its_6_nearest_O_Å": [2.018, 2.026, 2.033, 2.04, 2.047], "mean_distance_from_B_to_its_3_nearest_O_Å": [1.398, 1.398, 1.399, 1.399, 1.399]}, "charge_0": {"plane": ["(0 1 0)", "(0 1 0)", null, "(0 0 1)", "(0 0 1)"], "change_in_formation_energy_meV": [227, 115, 0, -246, -504], "mean_distance_from_B_to_its_2_nearest_O_Å": [1.368, 1.371, 1.374, 1.373, 1.371], "mean_distance_from_Ga_to_its_2_nearest_O_Å": [1.838, 1.848, 1.86, 1.862, 1.864]}, "(+2/0)_above_the_valence_band_eV": [5.159, 5.123, 5.102, 4.993, 4.888]}, "uniaxial_stress_along_[1 1 0]_unless_another_is_named": {"strain_%": [-1.0, 0.0, 1.0], "stress_GPa": [-3.36, 0.0, 3.15], "volume_change_per_unit_strain": 0.65, "band_gap_eV": [6.59, 6.554, 6.438], "rise_of_the_valence_top_beyond_its_mean_slope_meV": [33, 0, 45], "charge_+2": {"direction": ["[1 0 -1]", null, "[1 1 0]"], "change_in_formation_energy_meV": [44, 0, 45], "the_same_at_the_conduction_band_meV": [116, 0, -188], "mean_distance_from_Ga_to_its_6_nearest_O_Å": [2.029, 2.033, 2.036], "mean_distance_from_B_to_its_3_nearest_O_Å": [1.398, 1.399, 1.399]}, "charge_0": {"direction": ["[1 0 -1]", null, "[1 0 1]"], "change_in_formation_energy_meV": [-37, 0, -145], "mean_distance_from_B_to_its_2_nearest_O_Å": [1.371, 1.374, 1.373], "mean_distance_from_Ga_to_its_2_nearest_O_Å": [1.852, 1.86, 1.864]}, "(+2/0)_above_the_valence_band_eV": [5.061, 5.102, 5.007]}}, "run_times": ["HSE06 relaxation and search for lower states of the perfect supercell, in the DFT code (160 atoms): 27 s on one H100.", "HSE06 relaxation and search for lower states, in the DFT code, 2 runs (160 atoms): 27 to 28 s each on one H100.", "HSE06 relaxations and searches for lower states under strain of the perfect supercell, in the DFT code (160 atoms): 40 s on one H100.", "HSE06 relaxations and searches for lower states under strain of the perfect supercell, in the DFT code, 5 runs (160 atoms): 38 to 82 s each on one H200.", "HSE06 relaxations and searches for lower states under strain, in the DFT code, 2 runs (160 atoms): 159 to 175 s each on one H100.", "DD-r²SCAN relaxation and search for lower states of the perfect supercell, in the DFT code (160 atoms): 33 s on one H200.", "DD-r²SCAN relaxation and search for lower states, in the DFT code, 2 runs (160 atoms): 36 to 38 s each on one H100.", "r²SCAN relaxation and search for lower states of the perfect supercell, in the DFT code (160 atoms): 104 s on 8 vCPUs (AMD EPYC).", "r²SCAN relaxation and search for lower states, in the DFT code, 2 runs (160 atoms): 148 to 165 s each on 8 vCPUs (AMD EPYC 9755)."]}